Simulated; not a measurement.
{"material": "P4₂/mnm MnO₂(101) on P6₃/mmc BN(0001)", "family": "junctions of semiconductors and insulators", "design": {"substrate": "BN", "film": "MnO2", "fit": 1}, "method": "One abrupt interface between two stoichiometric slabs in vacuum, at 0 K, with the film strained to the substrate. Indices are on the axes of each space group's standard setting. Each crystal was relaxed beforehand in r²SCAN+rVV10 in VASP. The learned potential PET-MAD ranked its faces and endings, and with D3 chose the arrangement, and but for magnetic metals and some other magnets set the film's thinning and inner displacements and each slab's far face, which DFT holds as they are. r²SCAN+rVV10 in our DFT code (PAW, 480 eV, dipole correction) relaxed up to 6 Å on each side of the interface, and the same atoms of each slab alone, for up to three pairs of endings. The values are those of the pair with the highest work of separation less the cost of its two cuts, which is the potential's less what the bare slabs gain in DFT. Band edges are those of the unstrained bulk crystals in HSE06, plus any spin–orbit shift from r²SCAN in VASP, lined up by the atoms' potentials in each slab's middle, and followed to the interface along any field there.", "check_against_measurements": {"summary": "The valence offsets were compared with published measurements on 103 pairs, whatever face was measured, and the conduction offsets on 40, many of them derived from measured gaps. They were 0.91 and 0.93 eV off (root mean square). Half of the valence offsets were within 0.38 eV, but 19 missed by over 1 eV, and the worst by 3.9 eV. Sorted afterwards, those with a face that is said to be made neutral by a partly filled plane, or with a warning of a field, did no better than predicting no change, and those with a gap of over 6 eV were about 1.2 eV off. The work and the dipole are unchecked. About a fifth of the library was added after this comparison: most of its magnets, ordered alloys and semimetals, every crystal of over 24 atoms, and those with Pr, Nd or a noble gas.", "properties": {"valence offset": {"bar": "missed, with a mean error in a change of 0.92 eV, against a bar of 0.35 and 1.76 for predicting no change", "least_change_taken_as_resolved": "0.95 eV"}, "conduction offset": {"bar": "missed, with a mean error in a change of 0.70 eV, against a bar of 0.35 and 1.42 for predicting no change", "least_change_taken_as_resolved": "0.95 eV"}}}, "warnings": ["HSE06 can miss a magnet's gap by over 1 eV. It makes those of iron(III)'s and chromium(III)'s oxides too wide, and those of manganese(II)'s compounds too narrow.", "Nothing tests how far the two crystals would react in time, or whether this interface could be grown. Other faces, endings or oxygen contents can give very different values."], "caution": "Some of these results are doubtful; see the notes after them.", "substrate": {"formula": "BN", "space_group": "P6_3/mmc", "lattice_lengths_A": [2.502, 2.502, 6.471], "face": "(0001)", "cells_in_the_ending": 1, "outer_planes_before_relaxing": "BN, BN at 3.2 Å", "on_the_relaxed_bare_face": "each element's outermost atom lies at a depth of 0.0 Å for B and 0.0 Å for N", "hse06_gap_eV": 5.52, "r2scan_rvv10_gap_without_spin_orbit_coupling_eV": 4.72, "spin_orbit_coupling_included": false, "bare_ionisation_energy_eV": 6.58, "bare_electron_affinity_eV": 1.07}, "film": {"formula": "MnO2", "space_group": "P4_2/mnm", "lattice_lengths_A": [4.381, 4.381, 2.862], "face": "(101)", "cells_in_the_ending": 1, "outer_planes_before_relaxing": "O₂, Mn₂ at 0.7 Å, O₂ at 1.5 Å, O₂ at 2.4 Å", "on_the_relaxed_bare_face": "each element's outermost atom lies at a depth of 0.0 Å for O and 0.8 Å for Mn", "space_group_note": "The group is that without the spins. The cell was relaxed in a magnetic order of lower symmetry.", "note": "The lattice lengths are the unstrained crystal's, and the bare levels the strained film's.", "hse06_gap_eV": 1.77, "r2scan_rvv10_gap_without_spin_orbit_coupling_eV": 0.38, "spin_orbit_coupling_included": false, "bare_ionisation_energy_eV": 7.98, "bare_electron_affinity_eV": 6.2}, "fit": "1 cell of MnO₂(101) on 4 of BN(0001), with [010] along [1-100], in 21.7 Å² and 102 atoms; the film is strained by −1.1% and −4.4% in the plane and +1.9% along its normal", "values": {"valence_offset_eV": -0.95, "conduction_offset_eV": -4.7, "work_of_separation_J_per_m2": 0.38, "shortest_distance_across_A": 2.88, "interface_dipole_eV": 0.44, "alignment": "staggered (type II), with the lower conduction edge in MnO₂ and the higher valence edge in BN"}, "standard_errors": {"valence_offset_eV": 0.2, "conduction_offset_eV": 0.2, "interface_dipole_eV": 0.2}, "definitions": {"valence_offset_eV": "The film's valence edge less the substrate's.", "conduction_offset_eV": "The film's conduction edge less the substrate's.", "work_of_separation_J_per_m2": "The energy to part the interface into two relaxed slabs, with the film still strained.", "shortest_distance_across_A": "The shortest distance between an atom of the substrate and one of the film.", "interface_dipole_eV": "How far joining raises the film's levels against the substrate's, from where a common vacuum level puts them.", "standard_errors": "Rough allowances for tied endings, a field in a slab, charge in r²SCAN's bands or a semimetal's gap on the k-mesh. They aren't statistical, and leave out the method's own error."}, "search": ["the learned potential PET-MAD, with D3's dispersion, relaxed 32 placings, and has a work of separation of 0.49 J/m² for this one", "BN ends, before relaxing and in one cell of its face, in BN, BN at 3.2 Å", "MnO₂ ends, before relaxing and in one cell of its face, in O₂, Mn₂ at 0.7 Å, O₂ at 1.5 Å, O₂ at 2.4 Å", "the potential has no spin, and was given Ge in place of Mn"], "other_endings": [], "bonding": "shortest distance across 2.88 Å (O–B, the film's atom first); contacts within 1.17 times their covalent radii and 0.7 Å of both atoms' shortest: none", "magnetism": ["bulk MnO₂ is antiferromagnetic, with 2.7 µB on Mn, which came lowest from 7 collinear starts in VASP's r²SCAN before it was relaxed, by 5 meV for each magnetic atom; longer and non-collinear orders weren't tried, and the real crystal's may differ", "in our DFT code's spheres, which differ from VASP's, its magnetic atoms nearest the interface have 2.2 µB on Mn, against 2.2 µB on Mn at the bare face; inside the slab they have 2.3 to 2.4 µB on Mn", "MnO₂'s cells are counted as magnetic ones, and its slab's moments needn't cancel", "with spins started as in the bulk, the joined cell has 0.0 µB, and its parts 0.0"], "moments_of_the_structures_atoms_bohr_magnetons": [-0.0, 0.0, -0.0, 0.0, -0.0, 0.0, -0.0, -0.0, -0.0, -0.0, -0.0, -0.0, -0.0, 0.0, -0.0, 0.0, -0.0, 0.0, -0.0, 0.0, 0.0, -0.0, 0.0, 0.0, -0.0, 0.0, -0.0, 0.0, -0.0, 0.0, -0.0, 0.0, 0.0, -0.0, -0.0, 0.0, -0.0, 0.0, -0.0, 0.0, -0.0, 0.0, 0.0, -0.0, -0.0, -0.0, -0.0, -0.0, -0.01, 0.01, 2.24, -2.24, -0.05, 0.05, -0.0, 0.0, 2.35, -2.34, -0.03, 0.03, -0.04, 0.04, 2.34, -2.35, -0.04, 0.04, -0.04, 0.04, 2.33, -2.35, -0.04, 0.04, -0.04, 0.04, 2.34, -2.35, -0.04, 0.04, -0.04, 0.04, 2.34, -2.35, -0.04, 0.04, -0.04, 0.04, 2.34, -2.34, -0.04, 0.04, -0.03, 0.03, 2.32, -2.32, -0.01, 0.01, -0.05, 0.06, 2.22, -2.22, -0.02, 0.02], "structure": {"cell_A": [[0.0, 4.334, 0.0], [-5.005, 0.0, 0.0], [0.0, 0.0, 53.76]], "symbols": "B N B N B N B N B N B N B N B N B N B N B N B N B N B N B N B N B N B N B N B N B N B N B N B N O O Mn Mn O O O O Mn Mn O O O O Mn Mn O O O O Mn Mn O O O O Mn Mn O O O O Mn Mn O O O O Mn Mn O O O O Mn Mn O O O O Mn Mn O O", "substrate_atoms": 48, "positions_from_the_learned_potential_A": [[-2.49, 1.44, 6.6], [-1.23, 0.72, 6.6], [-1.26, 0.71, 9.92], [-2.51, 1.44, 9.92], [-2.5, 1.44, 13.29], [-1.25, 0.72, 13.29], [-1.25, 0.72, 16.53], [-2.5, 1.44, 16.53], [-2.51, 1.45, 19.89], [-1.26, 0.73, 19.88], [-1.3, 0.74, 23.19], [-2.55, 1.47, 23.2], [-3.74, 3.61, 6.6], [-2.49, 2.89, 6.6], [-2.51, 2.88, 9.92], [-3.76, 3.6, 9.92], [-3.75, 3.61, 13.29], [-2.5, 2.89, 13.29], [-2.5, 2.89, 16.53], [-3.75, 3.61, 16.53], [-3.76, 3.62, 19.89], [-2.51, 2.9, 19.88], [-2.55, 2.91, 23.19], [-3.8, 3.63, 23.15], [-4.99, 1.44, 6.6], [-3.74, 0.72, 6.6], [-3.76, 0.71, 9.92], [-0.01, 1.44, 9.92], [0.0, 1.44, 13.29], [-3.75, 0.72, 13.29], [-3.75, 0.72, 16.53], [0.0, 1.44, 16.53], [-0.01, 1.45, 19.89], [-3.76, 0.73, 19.88], [-3.8, 0.74, 23.19], [-0.05, 1.46, 23.2], [-1.23, 3.61, 6.6], [-4.99, 2.89, 6.6], [-0.01, 2.88, 9.92], [-1.26, 3.6, 9.92], [-1.25, 3.61, 13.29], [0.0, 2.89, 13.29], [0.0, 2.89, 16.53], [-1.25, 3.61, 16.53], [-1.26, 3.62, 19.89], [-0.01, 2.9, 19.88], [-0.05, 2.91, 23.2], [-1.3, 3.63, 23.15], [-2.54, 0.9, 47.16], [-0.04, 1.57, 47.16], [-1.49, 2.12, 46.32], [-3.99, 0.35, 46.32], [-0.48, 3.69, 45.69], [-2.98, 3.12, 45.69], [-4.05, 0.96, 44.59], [-1.55, 1.51, 44.59], [-3.05, 2.35, 43.92], [-0.55, 0.12, 43.92], [-2.03, 3.68, 43.18], [-4.53, 3.13, 43.18], [-0.58, 0.95, 42.2], [-3.08, 1.52, 42.2], [-4.57, 2.32, 41.46], [-2.07, 0.16, 41.46], [-3.54, 3.67, 40.73], [-1.03, 3.13, 40.73], [-2.09, 0.97, 39.75], [-4.6, 1.51, 39.75], [-1.06, 2.32, 39.02], [-3.56, 0.16, 39.02], [-0.03, 3.67, 38.29], [-2.53, 3.13, 38.29], [-3.59, 0.97, 37.31], [-1.09, 1.51, 37.31], [-2.56, 2.32, 36.58], [-0.06, 0.16, 36.58], [-1.53, 3.67, 35.84], [-4.03, 3.13, 35.85], [-0.08, 0.97, 34.87], [-2.59, 1.51, 34.86], [-4.06, 2.32, 34.13], [-1.55, 0.16, 34.14], [-3.03, 3.67, 33.4], [-0.52, 3.13, 33.4], [-1.58, 0.97, 32.43], [-4.09, 1.51, 32.42], [-0.55, 2.32, 31.69], [-3.05, 0.16, 31.69], [-4.53, 3.69, 30.94], [-2.03, 3.12, 30.94], [-3.09, 0.96, 29.96], [-0.58, 1.52, 29.96], [-2.07, 2.29, 29.24], [-4.57, 0.19, 29.24], [-1.06, 3.67, 28.55], [-3.56, 3.14, 28.55], [-4.64, 0.96, 27.46], [-2.14, 1.52, 27.46], [-3.64, 2.51, 26.84], [-1.14, 4.3, 26.84], [-2.58, 3.72, 25.98], [-0.07, 3.09, 25.98]], "relaxed_positions_A": [[-2.49, 1.44, 6.6], [-1.23, 0.72, 6.6], [-1.26, 0.71, 9.92], [-2.51, 1.44, 9.92], [-2.5, 1.44, 13.29], [-1.25, 0.72, 13.29], [-1.25, 0.72, 16.53], [-2.5, 1.44, 16.53], [-2.51, 1.45, 19.87], [-1.26, 0.73, 19.87], [-1.3, 0.74, 23.19], [-2.55, 1.47, 23.22], [-3.74, 3.61, 6.6], [-2.49, 2.89, 6.6], [-2.51, 2.88, 9.92], [-3.76, 3.6, 9.92], [-3.75, 3.61, 13.29], [-2.5, 2.89, 13.29], [-2.5, 2.89, 16.53], [-3.75, 3.61, 16.53], [-3.76, 3.62, 19.87], [-2.51, 2.9, 19.86], [-2.55, 2.91, 23.19], [-3.8, 3.63, 23.17], [-4.99, 1.44, 6.6], [-3.74, 0.72, 6.6], [-3.76, 0.71, 9.92], [-0.01, 1.44, 9.92], [0.0, 1.44, 13.29], [-3.75, 0.72, 13.29], [-3.75, 0.72, 16.53], [0.0, 1.44, 16.53], [-0.01, 1.45, 19.87], [-3.76, 0.73, 19.87], [-3.8, 0.74, 23.19], [-0.05, 1.46, 23.21], [-1.23, 3.61, 6.6], [-4.99, 2.89, 6.6], [-0.01, 2.88, 9.92], [-1.26, 3.6, 9.92], [-1.25, 3.61, 13.29], [0.0, 2.89, 13.29], [0.0, 2.89, 16.53], [-1.25, 3.61, 16.53], [-1.26, 3.62, 19.87], [-0.01, 2.9, 19.86], [-0.05, 2.91, 23.19], [-1.3, 3.63, 23.17], [-2.53, 0.9, 47.08], [-0.03, 1.57, 47.08], [-1.48, 2.12, 46.24], [-3.98, 0.35, 46.24], [-0.47, 3.69, 45.61], [-2.97, 3.12, 45.61], [-4.04, 0.96, 44.51], [-1.54, 1.51, 44.51], [-3.04, 2.35, 43.85], [-0.54, 0.12, 43.85], [-2.02, 3.68, 43.1], [-4.52, 3.13, 43.1], [-0.57, 0.95, 42.12], [-3.07, 1.52, 42.12], [-4.56, 2.32, 41.38], [-2.06, 0.15, 41.39], [-3.53, 3.67, 40.65], [-1.02, 3.13, 40.65], [-2.08, 0.97, 39.68], [-4.59, 1.51, 39.67], [-1.05, 2.32, 38.94], [-3.55, 0.15, 38.94], [-0.02, 3.67, 38.21], [-2.52, 3.13, 38.21], [-3.58, 0.97, 37.23], [-1.08, 1.51, 37.23], [-2.55, 2.32, 36.5], [-0.05, 0.15, 36.5], [-1.52, 3.67, 35.77], [-4.02, 3.13, 35.77], [-0.07, 0.97, 34.79], [-2.58, 1.51, 34.79], [-4.05, 2.32, 34.06], [-1.54, 0.15, 34.06], [-3.02, 3.67, 33.32], [-0.51, 3.13, 33.33], [-1.57, 0.97, 32.35], [-4.08, 1.51, 32.34], [-0.54, 2.32, 31.61], [-3.04, 0.15, 31.62], [-4.54, 3.7, 30.88], [-2.04, 3.11, 30.88], [-3.07, 0.94, 29.92], [-0.57, 1.54, 29.92], [-2.07, 2.28, 29.18], [-4.57, 0.19, 29.18], [-1.08, 3.7, 28.49], [-3.59, 3.11, 28.49], [-4.61, 0.95, 27.48], [-2.11, 1.53, 27.48], [-3.65, 2.46, 26.83], [-1.15, 4.35, 26.83], [-2.58, 3.69, 26.06], [-0.08, 3.12, 26.06]], "largest_force_eV_per_A": 0.062}, "notes_on_the_results": {"warnings": ["In r²SCAN's narrower gaps the two crystals' bands overlap, so charge that passes between them may make the offsets too small."]}, "run_times": ["structure search with the learned potential PET-MAD and D3 (102 atoms): 196 s on 16 vCPUs (AMD EPYC).", "r²SCAN+rVV10 potentials and edges of a bulk crystal in our DFT code, 2 runs (4 to 6 atoms): 3 to 7 s each on 16 vCPUs (AMD EPYC).", "HSE06 band edges of a bulk crystal in our DFT code, 2 runs (4 to 6 atoms): 4 to 12 s each on 16 vCPUs (AMD EPYC).", "r²SCAN+rVV10 relaxation of a slab in our DFT code, 3 runs (48 to 102 atoms): 35 to 1,188 s each on 16 vCPUs (Intel Xeon).", "r²SCAN+rVV10 single point of a slab in our DFT code, 3 runs (48 to 102 atoms): 10 to 114 s each on 16 vCPUs (AMD EPYC)."]}